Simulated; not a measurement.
{"formula": "LaRh2O5", "space_group": "Pnma", "property": "magnetic ground state among collinear orders", "method": {"name": "r²SCAN", "program": "dft", "known_error": "On oxides and halides that come out as metals without a U in our tests, it told rightly whether a magnet has a net moment or is an antiferromagnet in 25 of 44, and gave moments to 32 of 38 that have no magnetic order. Its competing phases and elements may have used any of our builds. Put on one zero, their energies agreed within 0.13 meV per atom in nine of ten, but about one magnetic run in fifty ended in another state."}, "notes": ["The moments are spins alone, and a site's is that within a sphere whose radius is about 0.4 of its atom's shortest bond.", "A label such as O1 counts that element's sites, in the structure's order.", "Without a U, r²SCAN can turn an insulating oxide or halide with moments into a metal.", "r²SCAN can give a metal moments that are too large, or that the real one lacks, and can choose the wrong order."], "caution": "Some of these results are doubtful; see the notes after them.", "values": {"magnetic_order": "ferromagnetic", "kind_of_order_is_decided_in_this_method": true, "net_moment_μB_per_formula_unit": 1.0, "magnetisation_T": 0.12, "site_moments_μB": {"Rh": 0.25, "O1": 0.15, "O2": 0.05, "O3": 0.06}, "spin_polarisation_at_fermi_level_percent": -89, "whole_band_gap_of_the_insulating_spin_eV": 1.29, "list_of_orders": [{"order": "parallel spins", "energy_meV_per_magnetic_atom": 0}, {"order": "spins opposed in none of the Rh–Rh pairs at 3.04 Å, none at 3.07 Å, all at 3.64 Å, all at 3.76 Å and none at 3.85 Å", "energy_meV_per_magnetic_atom": 4.5}, {"order": "parallel spins on Rh with the smaller Rh opposed (0.2 μB on only 3/4 of the Rh)", "energy_meV_per_magnetic_atom": 7.2}, {"order": "spins opposed in all of the Rh–Rh pairs at 3.04 Å, none at 3.07 Å, half at 3.64 Å, half at 3.76 Å and none at 3.85 Å", "energy_meV_per_magnetic_atom": 8.4}]}, "structure": {"cell": {"a": 7.276, "b": 10.053, "c": 5.139}, "sites": [["La", "4c", 0.2378, 0.25, 0.1787], ["Rh", "8d", 0.0791, 0.5586, 0.252], ["O", "4c", 0.3893, 0.25, 0.6051], ["O", "8d", 0.0221, 0.1168, 0.409], ["O", "8d", 0.1677, 0.0455, 0.9232]], "relaxed_in": "r²SCAN", "starting_structure": "a guess, made by putting other elements into another crystal's structure, and relaxing or resizing it with learned potentials"}, "ground_state": {"method": "r²SCAN", "program": "dft", "energy_above_hull_meV_per_atom": 4}, "notes_on_the_results": {"notes": ["By their coarse meshes of k-points, the list's energies can be several meV off.", "The polarisation is averaged over about 0.1 eV, and is negative since it favours the minority spin.", "This is the lowest state found from 36 collinear starts. The list's distances and energies, per Rh, are from rougher runs with fewer k-points, on the structure relaxed from parallel spins. With the two compared states relaxed and with the full k-points, the best other state lies 4.1 meV per Rh higher. The list leaves out further states, from +8.8 up.", "It is a half-metal, with its gap in the majority spin. The polarisation's average reaches an edge of that gap, so the polarisation isn't a half-metal's 100% in the other spin, and the crystal may only be near one."]}}